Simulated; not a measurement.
{"material": "Pa-3 PdAs₂(110) on Fm-3m HfO₂(110)", "family": "metals on semiconductors and insulators", "design": {"substrate": "HfO2 Fm-3m", "film": "PdAs2", "fit": 1}, "method": "One abrupt interface between two stoichiometric slabs in vacuum, at 0 K, with the film strained to the substrate. Indices are on the axes of each space group's standard setting. Each crystal was relaxed beforehand in r²SCAN+rVV10 in VASP. The learned potential PET-MAD ranked its faces and endings, and with D3 chose the arrangement, and but for magnetic metals and some other magnets set the film's thinning and inner displacements and each slab's far face, which DFT holds as they are. r²SCAN+rVV10 in our DFT code (PAW, 480 eV, dipole correction) relaxed up to 6 Å on each side of the interface, and the same atoms of each slab alone, for up to three pairs of endings. The values are those of the pair with the highest work of separation less the cost of its two cuts, which is the potential's less what the bare slabs gain in DFT. Band edges are those of the unstrained bulk crystals in HSE06, plus any spin–orbit shift from r²SCAN in VASP, lined up by the atoms' potentials in each slab's middle, and followed to the interface along any field there.", "check_against_measurements": {"summary": "The barriers were compared with published measurements on 249 pairs, whatever face was measured and with a pair's two barriers related by its measured gap, and were 0.45 eV off for electrons and 0.53 for holes (root mean square), with the largest misses on wide gaps. Their differences between two substrates under one metal beat predicting none, though for electrons only narrowly without the gaps of over 5 eV, but those between two metals on one substrate didn't: they were 0.44 eV off against 0.38, though 70% of those measured at 0.2 eV or more had the right sign. The works were compared with those of 62 pairs, mostly from liquid drops on ceramics or glass and then raised by 28% (the median by which the solid metals' calculated surface energies exceed their liquids' measured surface tensions), and were 0.76 J/m² too high on average, most of all on nitrides, SiC and diamond, and their differences were worse than predicting none (1.04 against 0.54 J/m²). The dipole is unchecked. Where two metals' barriers were calculated to differ by 0.65 eV or more, the measured difference was typically a third of that, so a ranking of metals is the calculation's, and may not hold in real contacts. The 25 electron barriers that were calculated at 0.6 eV or less, with 1.5 eV or more for holes, were 0.5 eV too low on average. About a fifth of the library was added after this comparison: most of its magnets, ordered alloys and semimetals, every crystal of over 24 atoms, and those with Pr, Nd or a noble gas. Eleven electron barriers with those metals, seven of them Cr's, were then 0.77 eV off, or 0.43 without Cr on BN, which was 2.2 eV too low. Three more were stopped unfinished.", "properties": {"electron barrier": {"bar": "missed, with an error in a change of substrate of 0.63 eV, against a bar of 0.40 and 1.31 for predicting no change", "least_change_taken_as_resolved": "0.65 eV"}, "hole barrier": {"bar": "missed, with an error in a change of substrate of 0.80 eV, against a bar of 0.40 and 1.71 for predicting no change", "least_change_taken_as_resolved": "0.8 eV"}}, "failed": {"a barrier's change between two metals on one substrate": "an error of 0.44 eV, against a bar of 0.40 and 0.38 for predicting no change", "work of separation": "an error in a change of 1.04 J/m², against a bar of 0.45 and 0.54 for predicting no change"}}, "known_limit": "Against measurements of liquid metals on crystals with a gap, this method's works of separation did worse than predicting no change. They are those of ideal, clean faces, and can be many times the measured ones, above all on diamond, SiC and nitrides. Our DFT code often warns that a k-mesh, which is shifted off Γ, lacks the crystal's symmetry. For 107 bulk crystals with that warning, the HSE06 gaps were within 0.1 eV of VASP's. Its effect on the slabs is untested.", "warnings": ["Nothing tests how far the two crystals would react in time, or whether this interface could be grown. Other faces, endings or oxygen contents can give very different values."], "caution": "Some of these results are doubtful; see the notes after them.", "substrate": {"formula": "HfO2", "space_group": "Fm-3m", "lattice_lengths_A": [5.038, 5.038, 5.038], "face": "(110)", "cells_in_the_ending": 1, "outer_planes_before_relaxing": "HfO₂, HfO₂ at 1.8 Å", "on_the_relaxed_bare_face": "each element's outermost atom lies at a depth of 0.0 Å for O and 0.3 Å for Hf", "hse06_gap_eV": 5.43, "r2scan_rvv10_gap_without_spin_orbit_coupling_eV": 4.29, "spin_orbit_coupling_included": true, "bare_ionisation_energy_eV": 6.61, "bare_electron_affinity_eV": 1.18}, "film": {"formula": "PdAs2", "space_group": "Pa-3", "lattice_lengths_A": [6.01, 6.01, 6.01], "face": "(110)", "cells_in_the_ending": 1, "outer_planes_before_relaxing": "As, Pd₂As₂ at 1.0 Å, As₂ at 2.1 Å (the cut goes through a plane of As₂, and leaves it partly filled, with As)", "on_the_relaxed_bare_face": "each element's outermost atom lies at a depth of 0.0 Å for As and 0.9 Å for Pd", "note": "The lattice lengths are the unstrained crystal's, and the bare levels the strained film's.", "bare_work_function_eV": 4.72}, "fit": "1 cell of PdAs₂(110) on 3 of HfO₂(110), with [001] along [1-1-2], in 53.8 Å² and 135 atoms; the film is strained by +2.7% and +2.7% in the plane and −2.3% along its normal", "values": {"electron_barrier_eV": 1.54, "hole_barrier_eV": 3.89, "work_of_separation_J_per_m2": 0.88, "shortest_distance_across_A": 1.79, "interface_dipole_eV": 2.0}, "standard_errors": {}, "definitions": {"electron_barrier_eV": "The substrate's conduction edge less the Fermi level.", "hole_barrier_eV": "The Fermi level less the substrate's valence edge.", "work_of_separation_J_per_m2": "The energy to part the interface into two relaxed slabs, with the film still strained.", "shortest_distance_across_A": "The shortest distance between an atom of the substrate and one of the film.", "interface_dipole_eV": "How far joining raises the film's levels against the substrate's, from where a common vacuum level puts them."}, "search": ["the learned potential PET-MAD, with D3's dispersion, relaxed 32 placings, and has a work of separation of 1.08 J/m² for this one", "HfO₂ ends, before relaxing and in one cell of its face, in HfO₂, HfO₂ at 1.8 Å", "PdAs₂ ends, before relaxing and in one cell of its face, in As, Pd₂As₂ at 1.0 Å, As₂ at 2.1 Å (the cut goes through a plane of As₂, and leaves it partly filled, with As)"], "other_endings": [], "bonding": "shortest distance across 1.79 Å (As–O, the film's atom first); contacts within 1.17 times their covalent radii and 0.7 Å of both atoms' shortest: As–O 3.7 per nm² at 1.79–1.85 Å, Pd–O 1.9 per nm² at 2.23 Å, As–Hf 3.7 per nm² at 2.77–2.83 Å, Pd–Hf 1.9 per nm² at 2.88 Å", "structure": {"cell_A": [[3.562, 5.038, 0.0], [-7.125, 5.038, 0.0], [0.0, 0.0, 44.8]], "symbols": "Hf O O Hf O O Hf O O Hf O O Hf O O Hf O O Hf O O Hf O O Hf O O Hf O O Hf O O Hf O O Hf O O Hf O O Hf O O Hf O O Hf O O Hf O O Hf O O Hf O O Hf O O Hf O O Hf O O Hf O O Hf O O Hf O O Hf O O Hf O O Hf O O Hf O O Hf O O Hf O O Hf O O As Pd Pd As As As As Pd Pd As As As As Pd Pd As As As As Pd Pd As As As As Pd Pd As As As As Pd Pd As As As", "substrate_atoms": 99, "positions_from_the_learned_potential_A": [[0.0, 5.03, 6.85], [-1.78, 6.25, 6.59], [-5.34, 3.82, 6.59], [-1.78, 7.55, 8.25], [-3.56, 3.76, 8.42], [-3.56, 6.3, 8.42], [-3.56, 5.04, 10.27], [-1.78, 6.3, 10.2], [-5.34, 3.78, 10.2], [-1.78, 7.56, 11.98], [-3.56, 8.82, 11.98], [-0.0, 6.3, 11.98], [-3.56, 5.04, 13.77], [-1.78, 6.3, 13.77], [-1.78, 8.82, 13.77], [-1.78, 7.56, 15.55], [-3.56, 8.82, 15.55], [-3.56, 6.3, 15.55], [-3.56, 5.04, 17.33], [-1.78, 6.3, 17.33], [-1.78, 8.82, 17.33], [-1.78, 7.56, 19.11], [-3.56, 8.82, 19.11], [-3.56, 6.3, 19.11], [-3.54, 5.01, 20.86], [-1.85, 6.33, 20.96], [-5.33, 3.81, 20.89], [-1.76, 7.63, 22.72], [-3.6, 8.81, 22.6], [-3.77, 6.22, 22.78], [-3.44, 4.94, 24.36], [-1.84, 6.34, 24.38], [-5.31, 4.06, 24.38], [-3.56, 5.03, 6.85], [-5.34, 6.25, 6.59], [1.78, 3.82, 6.59], [-5.34, 7.55, 8.25], [-3.56, 8.8, 8.42], [0.0, 1.26, 8.42], [3.56, 5.04, 10.27], [-5.34, 6.3, 10.2], [1.78, 3.78, 10.2], [1.78, 2.52, 11.98], [0.0, 3.78, 11.98], [-3.56, 6.3, 11.98], [-0.0, 0.0, 13.77], [-5.34, 6.3, 13.77], [1.78, 3.78, 13.77], [1.78, 2.52, 15.55], [-0.0, 3.78, 15.55], [-0.0, 1.26, 15.55], [0.0, 0.0, 17.33], [-5.34, 6.3, 17.33], [1.78, 3.78, 17.33], [1.78, 2.52, 19.11], [0.0, 3.78, 19.11], [-0.0, 1.26, 19.11], [-7.1, 5.03, 20.81], [-5.37, 6.32, 20.87], [1.74, 3.79, 20.87], [1.79, 2.55, 22.52], [0.09, 3.78, 22.81], [0.17, 1.26, 22.9], [-3.64, 9.92, 24.41], [0.78, 1.22, 25.69], [-4.79, 8.11, 24.64], [-3.56, 10.07, 6.85], [1.78, 6.25, 6.59], [-1.78, 3.82, 6.59], [-1.78, 2.52, 8.25], [0.0, 3.76, 8.42], [0.0, 6.3, 8.42], [-0.0, 5.04, 10.27], [-1.78, 1.26, 10.2], [-1.78, 3.78, 10.2], [-1.78, 2.52, 11.98], [-3.56, 3.78, 11.98], [-0.0, 1.26, 11.98], [0.0, 5.04, 13.77], [-1.78, 1.26, 13.77], [-1.78, 3.78, 13.77], [-1.78, 2.52, 15.55], [-3.56, 3.78, 15.55], [0.0, 6.3, 15.55], [-0.0, 5.04, 17.33], [-1.78, 1.26, 17.33], [-1.78, 3.78, 17.33], [-1.78, 2.52, 19.11], [-3.56, 3.78, 19.11], [0.0, 6.3, 19.11], [-0.04, 5.05, 20.87], [-1.7, 1.25, 20.99], [-1.73, 3.78, 20.95], [-1.77, 2.4, 22.8], [-3.52, 3.7, 22.64], [-0.04, 6.31, 22.64], [-0.24, 5.11, 24.39], [1.67, 5.89, 24.38], [-1.86, 3.71, 24.47], [0.2, 6.58, 38.21], [-3.9, 6.61, 37.32], [-0.39, 4.35, 37.34], [-1.8, 7.92, 37.37], [-5.88, 5.28, 37.62], [-1.6, 2.26, 36.64], [1.86, 3.53, 36.59], [-3.82, 2.84, 35.34], [-0.26, 0.33, 35.56], [-3.29, 5.26, 35.43], [-0.88, 5.45, 35.28], [1.13, 2.29, 34.59], [-2.5, 8.58, 34.35], [-0.22, 4.07, 33.35], [-3.83, 6.63, 33.39], [1.95, 5.42, 33.41], [-2.36, 2.7, 33.34], [-5.17, 4.68, 32.39], [-1.62, 5.95, 32.26], [-0.24, 0.3, 31.3], [-3.8, 2.83, 31.28], [0.33, 2.79, 31.26], [-4.36, 7.87, 31.28], [-2.42, 4.75, 30.31], [1.14, 6.06, 30.16], [-3.83, 6.56, 29.17], [-0.22, 4.09, 29.19], [-1.7, 7.93, 29.23], [-5.95, 5.21, 29.25], [-1.59, 2.17, 28.16], [1.96, 3.38, 28.09], [-3.78, 2.81, 27.31], [3.24, 5.24, 27.31], [-3.24, 5.22, 27.13], [-0.82, 5.46, 27.17], [1.0, 2.97, 25.88]], "relaxed_positions_A": [[0.0, 5.03, 6.85], [-1.78, 6.25, 6.59], [-5.34, 3.82, 6.59], [-1.78, 7.55, 8.25], [-3.56, 3.76, 8.42], [-3.56, 6.3, 8.42], [-3.56, 5.04, 10.27], [-1.78, 6.3, 10.2], [-5.34, 3.78, 10.2], [-1.78, 7.56, 11.98], [-3.56, 8.82, 11.98], [0.0, 6.3, 11.98], [-3.56, 5.04, 13.77], [-1.78, 6.3, 13.77], [-1.78, 8.82, 13.77], [-1.78, 7.56, 15.55], [-3.56, 8.82, 15.55], [-3.56, 6.3, 15.55], [-3.56, 5.04, 17.33], [-1.78, 6.3, 17.33], [-1.78, 8.82, 17.33], [-1.78, 7.56, 19.11], [-3.56, 8.82, 19.11], [-3.56, 6.3, 19.11], [-3.52, 5.02, 20.9], [-1.87, 6.46, 20.96], [-5.31, 3.92, 20.9], [-1.69, 7.62, 22.73], [-3.57, 8.68, 22.57], [-3.89, 6.07, 22.77], [-3.45, 4.9, 24.39], [-1.87, 6.26, 24.31], [-5.28, 3.98, 24.35], [-3.56, 5.03, 6.85], [-5.34, 6.25, 6.59], [1.78, 3.82, 6.59], [-5.34, 7.55, 8.25], [-3.56, 8.8, 8.42], [0.0, 1.26, 8.42], [3.56, 5.04, 10.27], [-5.34, 6.3, 10.2], [1.78, 3.78, 10.2], [1.78, 2.52, 11.98], [0.0, 3.78, 11.98], [-3.56, 6.3, 11.98], [0.0, 0.0, 13.77], [-5.34, 6.3, 13.77], [1.78, 3.78, 13.77], [1.78, 2.52, 15.55], [0.0, 3.78, 15.55], [0.0, 1.26, 15.55], [0.0, 0.0, 17.33], [-5.34, 6.3, 17.33], [1.78, 3.78, 17.33], [1.78, 2.52, 19.11], [0.0, 3.78, 19.11], [0.0, 1.26, 19.11], [-7.09, 5.06, 20.89], [-5.39, 6.42, 20.84], [1.74, 3.9, 20.89], [1.78, 2.54, 22.54], [0.01, 3.65, 22.78], [0.19, 1.11, 22.87], [-3.61, 9.79, 24.47], [0.78, 1.16, 25.63], [-4.78, 8.01, 24.63], [-3.56, 10.07, 6.85], [1.78, 6.25, 6.59], [-1.78, 3.82, 6.59], [-1.78, 2.52, 8.25], [0.0, 3.76, 8.42], [0.0, 6.3, 8.42], [-0.0, 5.04, 10.27], [-1.78, 1.26, 10.2], [-1.78, 3.78, 10.2], [-1.78, 2.52, 11.98], [-3.56, 3.78, 11.98], [0.0, 1.26, 11.98], [0.0, 5.04, 13.77], [-1.78, 1.26, 13.77], [-1.78, 3.78, 13.77], [-1.78, 2.52, 15.55], [-3.56, 3.78, 15.55], [0.0, 6.3, 15.55], [0.0, 5.04, 17.33], [-1.78, 1.26, 17.33], [-1.78, 3.78, 17.33], [-1.78, 2.52, 19.11], [-3.56, 3.78, 19.11], [0.0, 6.3, 19.11], [-0.05, 5.05, 20.88], [-1.68, 1.4, 20.99], [-1.75, 3.96, 20.8], [-1.74, 2.25, 22.94], [-3.44, 3.59, 22.6], [-0.04, 6.2, 22.66], [-0.27, 5.01, 24.42], [1.68, 5.77, 24.34], [-1.87, 3.64, 24.52], [0.2, 6.62, 38.19], [-3.9, 6.65, 37.3], [-0.39, 4.4, 37.32], [-1.8, 7.96, 37.35], [-5.88, 5.33, 37.61], [-1.6, 2.31, 36.62], [1.86, 3.57, 36.57], [-3.82, 2.89, 35.32], [-0.26, 0.37, 35.54], [-3.29, 5.31, 35.41], [-0.88, 5.5, 35.26], [1.13, 2.34, 34.57], [-2.5, 8.62, 34.33], [-0.22, 4.11, 33.33], [-3.83, 6.67, 33.37], [1.95, 5.47, 33.39], [-2.36, 2.75, 33.32], [-5.18, 4.73, 32.37], [-1.62, 5.99, 32.24], [-0.24, 0.34, 31.3], [-3.8, 2.87, 31.26], [0.33, 2.83, 31.25], [-4.37, 7.92, 31.27], [-2.42, 4.78, 30.3], [1.16, 6.1, 30.14], [-3.82, 6.59, 29.18], [-0.21, 4.13, 29.18], [-1.71, 8.02, 29.19], [-5.98, 5.29, 29.25], [-1.5, 2.22, 28.15], [1.97, 3.38, 28.06], [-3.71, 2.84, 27.35], [3.24, 5.23, 27.3], [-3.22, 5.25, 27.13], [-0.77, 5.51, 27.16], [1.01, 2.91, 25.9]], "largest_force_eV_per_A": 0.04}, "notes_on_the_results": {"warnings": ["The joined cell has rearranged, moving an atom of O in HfO₂ by 1.5 Å, and another search could end elsewhere.", "The crystals have begun to react or mix, and the values include that. These atoms have lost at least half of their shortest bonds to their own crystal, and are bonded to the other: 1 O of HfO₂ (from Hf to As) and 1 As of PdAs₂ (from Pd to O)."]}, "run_times": ["structure search with the learned potential PET-MAD and D3 (135 atoms): 520 s on 16 vCPUs (AMD EPYC).", "r²SCAN+rVV10 potentials and edges of a bulk crystal in our DFT code (3 atoms): 7 s on 16 vCPUs (Intel Xeon).", "HSE06 band edges of a bulk crystal in our DFT code (3 atoms): 8 s on 16 vCPUs (Intel Xeon).", "r²SCAN+rVV10 relaxation of a slab in our DFT code, 3 runs (36 to 135 atoms): 57 to 895 s each on 16 vCPUs (AMD EPYC).", "r²SCAN+rVV10 single point of a slab in our DFT code, 3 runs (36 to 135 atoms): 45 to 626 s each on 16 vCPUs (AMD EPYC)."]}